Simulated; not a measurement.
{"material": "Pnma GeS(001) on F-43m InSb(110)", "family": "junctions of semiconductors and insulators", "design": {"substrate": "InSb", "film": "GeS", "fit": 1}, "method": "One abrupt interface between two stoichiometric slabs in vacuum, at 0 K, with the film strained to the substrate. Indices are on the axes of each space group's standard setting. Each crystal was relaxed beforehand in r²SCAN+rVV10 in VASP. The learned potential PET-MAD ranked its faces and endings, and with D3 chose the arrangement, and but for magnetic metals and some other magnets set the film's thinning and inner displacements and each slab's far face, which DFT holds as they are. r²SCAN+rVV10 in our DFT code (PAW, 480 eV, dipole correction) relaxed up to 6 Å on each side of the interface, and the same atoms of each slab alone, for up to three pairs of endings. The values are those of the pair with the highest work of separation less the cost of its two cuts, which is the potential's less what the bare slabs gain in DFT. Band edges are those of the unstrained bulk crystals in HSE06, plus any spin–orbit shift from r²SCAN in VASP, lined up by the atoms' potentials in each slab's middle, and followed to the interface along any field there.", "check_against_measurements": {"summary": "The valence offsets were compared with published measurements on 103 pairs, whatever face was measured, and the conduction offsets on 40, many of them derived from measured gaps. They were 0.91 and 0.93 eV off (root mean square). Half of the valence offsets were within 0.38 eV, but 19 missed by over 1 eV, and the worst by 3.9 eV. Sorted afterwards, those with a face that is said to be made neutral by a partly filled plane, or with a warning of a field, did no better than predicting no change, and those with a gap of over 6 eV were about 1.2 eV off. The work and the dipole are unchecked. About a fifth of the library was added after this comparison: most of its magnets, ordered alloys and semimetals, every crystal of over 24 atoms, and those with Pr, Nd or a noble gas.", "properties": {"valence offset": {"bar": "missed, with a mean error in a change of 0.92 eV, against a bar of 0.35 and 1.76 for predicting no change", "least_change_taken_as_resolved": "0.95 eV"}, "conduction offset": {"bar": "missed, with a mean error in a change of 0.70 eV, against a bar of 0.35 and 1.42 for predicting no change", "least_change_taken_as_resolved": "0.95 eV"}}}, "known_limit": "Our DFT code often warns that a k-mesh, which is shifted off Γ, lacks the crystal's symmetry. For 107 bulk crystals with that warning, the HSE06 gaps were within 0.1 eV of VASP's. Its effect on the slabs is untested.", "warnings": ["Nothing tests how far the two crystals would react in time, or whether this interface could be grown. Other faces, endings or oxygen contents can give very different values."], "caution": "Some of these results are doubtful; see the notes after them.", "substrate": {"formula": "InSb", "space_group": "F-43m", "lattice_lengths_A": [6.528, 6.528, 6.528], "face": "(110)", "cells_in_the_ending": 1, "outer_planes_before_relaxing": "InSb, InSb at 2.3 Å", "on_the_relaxed_bare_face": "each element's outermost atom lies at a depth of 0.0 Å for Sb and 0.8 Å for In", "hse06_gap_eV": 0.09, "r2scan_rvv10_gap_without_spin_orbit_coupling_eV": 0.09, "spin_orbit_coupling_included": true, "bare_ionisation_energy_eV": 4.59, "bare_electron_affinity_eV": 4.5}, "film": {"formula": "GeS", "space_group": "Pnma", "lattice_lengths_A": [10.519, 3.602, 4.409], "face": "(001)", "cells_in_the_ending": 1, "outer_planes_before_relaxing": "Ge, S₂ at 1.6 Å, Ge at 2.2 Å", "on_the_relaxed_bare_face": "each element's outermost atom lies at a depth of 0.0 Å for Ge and 1.2 Å for S", "note": "The lattice lengths are the unstrained crystal's, and the bare levels the strained film's.", "hse06_gap_eV": 1.69, "r2scan_rvv10_gap_without_spin_orbit_coupling_eV": 1.3, "spin_orbit_coupling_included": true, "bare_ionisation_energy_eV": 5.08, "bare_electron_affinity_eV": 3.39}, "fit": "3 cells of GeS(001) on 4 of InSb(110), with [010] along [1-1-1], in 120.5 Å² and 200 atoms; the film is strained by +4.6% and +1.3% in the plane and −4.4% along its normal", "values": {"valence_offset_eV": -0.3, "conduction_offset_eV": 1.3, "work_of_separation_J_per_m2": 0.31, "shortest_distance_across_A": 2.57, "interface_dipole_eV": 0.2, "alignment": "straddling (type I), with the lower conduction edge in InSb and the higher valence edge in InSb"}, "standard_errors": {}, "definitions": {"valence_offset_eV": "The film's valence edge less the substrate's.", "conduction_offset_eV": "The film's conduction edge less the substrate's.", "work_of_separation_J_per_m2": "The energy to part the interface into two relaxed slabs, with the film still strained.", "shortest_distance_across_A": "The shortest distance between an atom of the substrate and one of the film.", "interface_dipole_eV": "How far joining raises the film's levels against the substrate's, from where a common vacuum level puts them."}, "search": ["the learned potential PET-MAD, with D3's dispersion, relaxed 32 placings, and has a work of separation of 0.28 J/m² for this one", "InSb ends, before relaxing and in one cell of its face, in InSb, InSb at 2.3 Å", "GeS ends, before relaxing and in one cell of its face, in Ge, S₂ at 1.6 Å, Ge at 2.2 Å"], "other_endings": [], "bonding": "shortest distance across 2.57 Å (S–In, the film's atom first); contacts within 1.17 times their covalent radii and 0.7 Å of both atoms' shortest: S–In 0.8 per nm² at 2.57 Å, Ge–Sb 1.7 per nm² at 2.65–2.92 Å, Ge–In 0.8 per nm² at 2.68 Å", "structure": {"cell_A": [[9.231, 6.528, 0.0], [-9.231, 6.528, 0.0], [0.0, 0.0, 57.6]], "symbols": "In Sb In Sb In Sb In Sb In Sb In Sb In Sb In Sb In Sb In Sb In Sb In Sb In Sb In Sb In Sb In Sb In Sb In Sb In Sb In Sb In Sb In Sb In Sb In Sb In Sb In Sb In Sb In Sb In Sb In Sb In Sb In Sb In Sb In Sb In Sb In Sb In Sb In Sb In Sb In Sb Ge S S Ge Ge S S Ge Ge S S Ge Ge S S Ge Ge S S Ge Ge S S Ge Ge S S Ge Ge S S Ge Ge S S Ge Ge S S Ge Ge S S Ge Ge S S Ge Ge S S Ge Ge S S Ge Ge S S Ge Ge S S Ge Ge S S Ge Ge S S Ge Ge S S Ge Ge S S Ge Ge S S Ge Ge S S Ge Ge S S Ge Ge S S Ge Ge S S Ge Ge S S Ge Ge S S Ge Ge S S Ge Ge S S Ge Ge S S Ge", "substrate_atoms": 80, "positions_from_the_learned_potential_A": [[-2.31, 10.26, 7.39], [4.62, 5.1, 6.57], [-4.61, 6.47, 9.07], [-2.3, 8.11, 9.16], [-2.31, 9.79, 11.44], [4.62, 4.9, 11.44], [-4.62, 6.53, 13.75], [-2.31, 8.16, 13.75], [-2.31, 9.79, 16.05], [4.62, 4.9, 16.05], [-4.62, 6.53, 18.36], [-2.31, 8.16, 18.36], [-2.31, 9.79, 20.67], [4.62, 4.9, 20.67], [-4.62, 6.53, 22.98], [-2.31, 8.16, 22.98], [-2.33, 9.76, 25.25], [4.65, 4.92, 25.3], [-4.56, 6.54, 27.74], [-2.3, 8.19, 27.55], [2.3, 3.73, 7.39], [0.0, 5.1, 6.57], [0.01, 13.0, 9.07], [-6.92, 8.11, 9.16], [2.31, 3.26, 11.44], [0.0, 4.9, 11.44], [0.0, 0.0, 13.75], [2.31, 1.63, 13.75], [2.31, 3.26, 16.05], [0.0, 4.9, 16.05], [0.0, 0.0, 18.36], [-6.92, 8.16, 18.36], [2.31, 3.26, 20.67], [0.0, 4.9, 20.67], [0.0, 0.0, 22.98], [2.31, 1.63, 22.98], [2.33, 3.34, 25.2], [-0.04, 4.84, 25.25], [-0.22, 0.23, 27.18], [-6.92, 8.06, 27.33], [2.3, 10.26, 7.39], [0.0, 11.63, 6.57], [0.01, 6.47, 9.07], [2.31, 8.11, 9.16], [2.31, 9.79, 11.44], [0.0, 11.42, 11.44], [0.0, 6.53, 13.75], [2.31, 8.16, 13.75], [2.31, 9.79, 16.05], [0.0, 11.42, 16.05], [0.0, 6.53, 18.36], [2.31, 8.16, 18.36], [2.31, 9.79, 20.67], [0.0, 11.42, 20.67], [0.0, 6.53, 22.98], [2.31, 8.16, 22.98], [2.34, 9.66, 25.43], [0.01, 11.32, 25.22], [0.16, 6.89, 27.12], [2.34, 8.36, 28.01], [-2.31, 3.73, 7.39], [-4.62, 5.1, 6.57], [4.62, 6.47, 9.07], [6.93, 8.11, 9.16], [-2.31, 3.26, 11.44], [-4.62, 4.9, 11.44], [4.62, 6.53, 13.75], [-2.31, 1.63, 13.75], [-2.31, 3.26, 16.05], [-4.62, 4.9, 16.05], [4.62, 6.53, 18.36], [6.92, 8.16, 18.36], [-2.31, 3.26, 20.67], [-4.62, 4.9, 20.67], [4.62, 6.53, 22.98], [-2.31, 1.63, 22.98], [-2.41, 3.23, 25.34], [-4.67, 4.91, 25.37], [4.65, 7.02, 27.15], [-2.31, 1.96, 27.85], [3.03, 8.22, 51.03], [4.0, 10.12, 49.79], [-1.94, 2.19, 49.79], [-6.63, 5.57, 49.35], [-0.55, 3.48, 48.21], [1.2, 10.81, 47.8], [0.81, 1.56, 47.7], [2.57, 8.87, 47.1], [8.67, 6.77, 46.13], [3.9, 10.25, 45.55], [-1.91, 2.16, 45.49], [-6.69, 5.65, 44.97], [-0.53, 3.48, 43.92], [1.16, 10.86, 43.4], [0.83, 1.54, 43.37], [2.53, 8.92, 42.87], [8.68, 6.74, 41.8], [3.91, 10.23, 41.3], [-1.91, 2.16, 41.27], [-6.69, 5.65, 40.75], [-0.53, 3.48, 39.7], [1.16, 10.86, 39.18], [0.83, 1.54, 39.16], [2.53, 8.92, 38.65], [8.68, 6.74, 37.59], [3.91, 10.23, 37.08], [-1.91, 2.16, 37.06], [-6.69, 5.65, 36.54], [-0.53, 3.48, 35.49], [1.18, 10.87, 34.96], [0.84, 1.58, 34.94], [2.51, 8.94, 34.33], [8.66, 6.76, 33.38], [3.92, 10.19, 32.75], [-1.95, 2.17, 32.87], [-6.44, 5.63, 31.93], [-0.61, 3.51, 31.26], [1.12, 10.91, 30.68], [0.87, 1.5, 30.84], [-0.09, 12.68, 29.79], [-0.04, 6.04, 51.03], [0.92, 7.95, 49.79], [4.21, 6.54, 49.79], [-0.48, 9.92, 49.35], [5.6, 7.84, 48.21], [-1.88, 8.64, 47.8], [6.96, 5.91, 47.7], [-0.51, 6.7, 47.1], [5.59, 4.59, 46.13], [0.83, 8.08, 45.55], [4.24, 6.51, 45.49], [-0.53, 10.0, 44.97], [5.62, 7.83, 43.92], [-1.91, 8.69, 43.4], [6.98, 5.89, 43.37], [-0.55, 6.74, 42.87], [5.61, 4.57, 41.8], [0.83, 8.06, 41.3], [4.24, 6.51, 41.27], [-0.53, 10.0, 40.75], [5.62, 7.83, 39.7], [-1.91, 8.69, 39.18], [6.98, 5.89, 39.16], [-0.55, 6.74, 38.65], [5.61, 4.57, 37.59], [0.83, 8.06, 37.08], [4.24, 6.51, 37.06], [-0.53, 10.0, 36.54], [5.62, 7.83, 35.49], [-1.91, 8.68, 34.96], [6.96, 5.88, 34.93], [-0.55, 6.77, 34.35], [5.6, 4.55, 33.36], [0.81, 8.11, 32.77], [4.28, 6.46, 32.71], [-0.58, 10.04, 32.4], [5.73, 7.83, 31.21], [-1.92, 8.76, 30.8], [7.14, 5.86, 30.89], [-3.1, 10.31, 29.4], [-3.12, 3.86, 51.03], [-2.16, 5.77, 49.79], [1.13, 4.37, 49.79], [-3.56, 7.75, 49.35], [2.53, 5.66, 48.21], [-4.96, 6.46, 47.8], [3.89, 3.74, 47.7], [-3.59, 4.52, 47.1], [2.52, 2.42, 46.13], [-2.25, 5.9, 45.55], [1.17, 4.33, 45.49], [-3.61, 7.83, 44.97], [2.55, 5.66, 43.92], [-4.99, 6.51, 43.4], [3.91, 3.71, 43.37], [-3.63, 4.57, 42.87], [2.53, 2.39, 41.8], [-2.25, 5.88, 41.3], [1.17, 4.33, 41.27], [-3.61, 7.83, 40.75], [2.55, 5.66, 39.7], [-4.99, 6.51, 39.18], [3.91, 3.71, 39.16], [-3.63, 4.57, 38.65], [2.53, 2.39, 37.59], [-2.25, 5.88, 37.08], [1.17, 4.33, 37.06], [-3.61, 7.83, 36.54], [2.55, 5.66, 35.49], [-4.99, 6.51, 34.97], [3.9, 3.73, 34.94], [-3.64, 4.58, 34.35], [2.54, 2.39, 33.34], [-2.22, 5.87, 32.79], [1.18, 4.35, 32.72], [-3.71, 7.6, 31.96], [2.61, 5.59, 31.13], [-4.63, 6.03, 30.27], [3.82, 3.54, 30.49], [1.76, 3.19, 29.3]], "relaxed_positions_A": [[-2.31, 10.26, 7.39], [4.62, 5.1, 6.57], [-4.61, 6.47, 9.07], [-2.3, 8.11, 9.16], [-2.31, 9.79, 11.44], [4.62, 4.9, 11.44], [-4.62, 6.53, 13.75], [-2.31, 8.16, 13.75], [-2.31, 9.79, 16.05], [4.62, 4.9, 16.05], [-4.62, 6.53, 18.36], [-2.31, 8.16, 18.36], [-2.31, 9.79, 20.67], [4.62, 4.9, 20.67], [-4.62, 6.53, 22.98], [-2.31, 8.16, 22.98], [-2.34, 9.74, 25.27], [4.65, 4.92, 25.3], [-4.57, 6.52, 27.74], [-2.33, 8.19, 27.59], [2.3, 3.73, 7.39], [0.0, 5.1, 6.57], [0.01, 13.0, 9.07], [-6.92, 8.11, 9.16], [2.31, 3.26, 11.44], [0.0, 4.9, 11.44], [0.0, 0.0, 13.75], [2.31, 1.63, 13.75], [2.31, 3.26, 16.05], [0.0, 4.9, 16.05], [0.0, 0.0, 18.36], [-6.92, 8.16, 18.36], [2.31, 3.26, 20.67], [0.0, 4.9, 20.67], [0.0, 0.0, 22.98], [2.31, 1.63, 22.98], [2.33, 3.33, 25.21], [-0.04, 4.85, 25.27], [-0.22, 0.23, 27.21], [-6.92, 8.05, 27.34], [2.3, 10.26, 7.39], [0.0, 11.63, 6.57], [0.01, 6.47, 9.07], [2.31, 8.11, 9.16], [2.31, 9.79, 11.44], [0.0, 11.42, 11.44], [0.0, 6.53, 13.75], [2.31, 8.16, 13.75], [2.31, 9.79, 16.05], [0.0, 11.42, 16.05], [0.0, 6.53, 18.36], [2.31, 8.16, 18.36], [2.31, 9.79, 20.67], [0.0, 11.42, 20.67], [0.0, 6.53, 22.98], [2.31, 8.16, 22.98], [2.33, 9.67, 25.42], [-0.0, 11.33, 25.23], [0.15, 6.9, 27.17], [2.34, 8.39, 28.02], [-2.31, 3.73, 7.39], [-4.62, 5.1, 6.57], [4.62, 6.47, 9.07], [6.93, 8.11, 9.16], [-2.31, 3.26, 11.44], [-4.62, 4.9, 11.44], [4.62, 6.53, 13.75], [-2.31, 1.63, 13.75], [-2.31, 3.26, 16.05], [-4.62, 4.9, 16.05], [4.62, 6.53, 18.36], [6.92, 8.16, 18.36], [-2.31, 3.26, 20.67], [-4.62, 4.9, 20.67], [4.62, 6.53, 22.98], [-2.31, 1.63, 22.98], [-2.4, 3.23, 25.33], [-4.67, 4.9, 25.36], [4.64, 7.01, 27.19], [-2.32, 1.98, 27.86], [3.04, 8.23, 50.99], [4.01, 10.14, 49.75], [-1.93, 2.21, 49.75], [-6.62, 5.58, 49.31], [-0.54, 3.5, 48.18], [1.21, 10.83, 47.76], [0.82, 1.58, 47.66], [2.58, 8.89, 47.07], [8.68, 6.78, 46.1], [3.91, 10.27, 45.52], [-1.9, 2.17, 45.45], [-6.68, 5.67, 44.93], [-0.52, 3.49, 43.88], [1.17, 10.88, 43.36], [0.84, 1.55, 43.34], [2.54, 8.93, 42.83], [8.69, 6.76, 41.77], [3.92, 10.25, 41.26], [-1.9, 2.17, 41.24], [-6.68, 5.67, 40.72], [-0.52, 3.49, 39.67], [1.17, 10.88, 39.15], [0.84, 1.55, 39.12], [2.54, 8.93, 38.61], [8.69, 6.76, 37.55], [3.92, 10.25, 37.05], [-1.9, 2.17, 37.02], [-6.68, 5.67, 36.5], [-0.52, 3.49, 35.45], [1.18, 10.89, 34.94], [0.84, 1.58, 34.9], [2.51, 8.96, 34.33], [8.67, 6.76, 33.35], [3.92, 10.21, 32.73], [-1.95, 2.19, 32.85], [-6.42, 5.65, 31.95], [-0.6, 3.5, 31.26], [1.11, 10.93, 30.7], [0.87, 1.51, 30.83], [-0.09, 12.68, 29.81], [-0.03, 6.05, 50.99], [0.93, 7.96, 49.75], [4.22, 6.56, 49.75], [-0.47, 9.94, 49.31], [5.61, 7.85, 48.18], [-1.87, 8.65, 47.76], [6.97, 5.93, 47.66], [-0.5, 6.71, 47.07], [5.6, 4.61, 46.1], [0.84, 8.09, 45.52], [4.25, 6.52, 45.45], [-0.52, 10.02, 44.93], [5.63, 7.85, 43.88], [-1.9, 8.7, 43.36], [6.99, 5.9, 43.34], [-0.54, 6.76, 42.83], [5.62, 4.58, 41.77], [0.84, 8.07, 41.26], [4.25, 6.52, 41.24], [-0.52, 10.02, 40.72], [5.63, 7.85, 39.67], [-1.9, 8.7, 39.15], [6.99, 5.9, 39.12], [-0.54, 6.76, 38.61], [5.62, 4.58, 37.55], [0.84, 8.07, 37.05], [4.25, 6.52, 37.02], [-0.52, 10.02, 36.5], [5.63, 7.85, 35.45], [-1.91, 8.7, 34.93], [6.98, 5.89, 34.9], [-0.54, 6.79, 34.33], [5.62, 4.55, 33.35], [0.81, 8.13, 32.75], [4.27, 6.46, 32.71], [-0.58, 10.06, 32.43], [5.71, 7.82, 31.21], [-1.89, 8.79, 30.79], [7.15, 5.85, 30.92], [-3.11, 10.34, 29.41], [-3.11, 3.88, 50.99], [-2.15, 5.79, 49.75], [1.14, 4.38, 49.75], [-3.55, 7.76, 49.31], [2.54, 5.68, 48.18], [-4.95, 6.48, 47.76], [3.9, 3.75, 47.66], [-3.58, 4.54, 47.07], [2.53, 2.43, 46.1], [-2.24, 5.92, 45.52], [1.18, 4.35, 45.45], [-3.6, 7.84, 44.93], [2.56, 5.67, 43.88], [-4.98, 6.53, 43.36], [3.92, 3.73, 43.34], [-3.62, 4.58, 42.83], [2.54, 2.41, 41.77], [-2.24, 5.9, 41.26], [1.18, 4.35, 41.24], [-3.6, 7.84, 40.72], [2.56, 5.67, 39.67], [-4.98, 6.53, 39.15], [3.92, 3.73, 39.12], [-3.62, 4.58, 38.61], [2.54, 2.41, 37.55], [-2.24, 5.9, 37.05], [1.18, 4.35, 37.02], [-3.6, 7.84, 36.5], [2.56, 5.67, 35.45], [-4.98, 6.53, 34.94], [3.91, 3.74, 34.9], [-3.64, 4.6, 34.33], [2.56, 2.38, 33.33], [-2.2, 5.88, 32.76], [1.19, 4.36, 32.72], [-3.68, 7.61, 31.95], [2.62, 5.56, 31.11], [-4.6, 6.02, 30.26], [3.85, 3.49, 30.5], [1.78, 3.19, 29.33]], "largest_force_eV_per_A": 0.047}, "notes_on_the_results": {"warnings": ["r²SCAN inverts InSb's bands, at least with spin–orbit coupling, so its shifts are those of its p and s levels at Γ, which were told apart once beforehand. Its edges are less sure for that."]}, "run_times": ["structure search with the learned potential PET-MAD and D3 (200 atoms): 416 s on 16 vCPUs (Intel Xeon).", "r²SCAN+rVV10 potentials and edges of a bulk crystal in our DFT code, 2 runs (2 to 8 atoms): 5 to 6 s each on 16 vCPUs (AMD EPYC, Intel Xeon).", "HSE06 band edges of a bulk crystal in our DFT code, 2 runs (2 to 8 atoms): 6 s each on 16 vCPUs (AMD EPYC).", "r²SCAN+rVV10 relaxation of a slab in our DFT code, 3 runs (80 to 200 atoms): 153 to 945 s each on 16 vCPUs (Intel Xeon).", "r²SCAN+rVV10 single point of a slab in our DFT code, 3 runs (80 to 200 atoms): 70 to 273 s each on 16 vCPUs (Intel Xeon)."]}